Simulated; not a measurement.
{"title": "Ordered monolayers of R–COOH (R = 1H,1H,2H,2H-perfluorodecyl) on bare β-Ga₂O₃(010)", "method": "Plane-wave PAW DFT in VASP 6.6.1, at 0 K with no vibrations. rev-vdW-DF2 relaxed the structures, and r²SCAN+rVV10, optB88-vdW and BEEF-vdW are single points on those. The three vdW-DFs use VASP's recommended PAW datasets at 500 eV, and r²SCAN+rVV10 harder ones at 600 eV. The single points have real-space projectors, a dipole correction and on a metal a finer mesh of k-points than the relaxations. Smearing is Gaussian, of 0.15 eV on a metal and otherwise 0.03, and energies are extrapolated to none. At each density, rigid molecules with extended chains were packed from random starts, the learned potential PET-MAD-S with D3 relaxed and varied the best of those, and DFT relaxed the lowest few. The free molecule is the lowest of up to four conformers, with its chain extended. A second search on the potential began from the lowest arrangements of the heads and their protons that it had found with ethyl tails.", "known_errors": "This kind of calculation missed our marks against measured monolayers, each of which was compared at its measured density, or else at the one with the lowest energy per molecule. For 33 layers the change of work function was off by 0.5 to 0.6 eV (69 to 87%, by the functional), mostly too negative, which is about as poor as guessing one value. Only 8 of those were measured from a clean face, and there rev-vdW-DF2 was off by 0.4 eV (56%). The tilts of 22 were off by 23° (109%), mostly too large. The thicknesses of 13 were off by 18%, and the densities of 18 by 19%, both mostly too small. The energies are unchecked. A second, harder search of 55 random layers found a packing over 0.1 eV lower for 3 of them, by up to 0.3 eV (16%). It moved their changes of work function, which depend strongly on the packing, by about 0.14 eV (12%) on average, and by up to 1.6 eV. Finer k-points moved 16 layers' energies by at most 0.02 eV (0.3% on average). The layer is a perfect crystal with at most three molecules in its cell, on a flat face. So small a cell can space the heads unevenly, which overstates a layer's crowding. A real layer has disordered chains, domains and pinholes, and may rebuild the face, as thiolates do on Cu, Ag and Au by binding adatoms. The search started from the stated form of the head, with acidic protons free to move, so another form may be lower. No barrier to forming the layer, or to its falling apart, was calculated. The energies leave out the entropy that a gas loses on binding, and any solvent, so they don't by themselves say which density forms. ", "face": {"name": "bare β-Ga₂O₃(010)", "made": "The slab was cut from the bulk crystal, with 6 planes, of which the lowest 2 are held. Its back is bare and relaxed. It keeps the lattice constants of r²SCAN+rVV10, and was relaxed again in each layer's own cell.", "known_error": "The values are for the face as it was prepared, unless a doubt says otherwise. "}, "molecule": {"formula": "C₁₁H₅F₁₇O₂", "smiles": "OC(=O)CCC(F)(F)C(F)(F)C(F)(F)C(F)(F)C(F)(F)C(F)(F)C(F)(F)C(F)(F)F", "R": "1H,1H,2H,2H-perfluorodecyl"}, "equation": "R–COOH → RCOO* + H*", "notation": "* marks what is on the face, and a negative energy is downhill from the clean face and the gas. The H* is on one of the face's anions. A tilt is from the face's normal, and the thickness runs from the clean face's highest atom to each molecule's highest, both other than H, and is averaged over the cell's molecules. The change of work function is that of the vacuum level over the face, against that under the slab. It leaves out band bending.", "layers": [{"molecules_per_nm²": 2.91, "area_per_molecule_Å²": 34.4, "molecules_in_the_cell": 2, "k_points": "2×3", "energy_per_area_in_rev-vdW-DF2_eV_per_nm²": -9.3, "tilt_of_each_tail_degrees": [45, 43], "thickness_Å": 12.2, "gauche_bonds_within_the_cell's_tails": 1, "each_molecule's_bonds_to_the_face_Å": ["O–Ga 2.06, O–Ga 2.16", "O–Ga 1.91, O–Ga 1.96"], "packings_relaxed_with_the_potential": 442, "DFT's_other_packings_above_it_eV_per_molecule": [0.03, 0.03, 0.1]}, {"molecules_per_nm²": 1.46, "area_per_molecule_Å²": 68.7, "molecules_in_the_cell": 1, "k_points": "2×3", "energy_per_area_in_rev-vdW-DF2_eV_per_nm²": -5.5, "tilt_of_each_tail_degrees": [77], "thickness_Å": 6.7, "gauche_bonds_within_the_cell's_tails": 0, "each_molecule's_bonds_to_the_face_Å": ["O–Ga 1.92, O–Ga 1.97"], "packings_relaxed_with_the_potential": 240, "DFT's_other_packings_above_it_eV_per_molecule": [0.02]}], "between_the_densities": {"molecules_per_nm²_with_the_lowest_energy_per_molecule": {"rev-vdW-DF2": 1.46, "r²SCAN+rVV10": 1.46, "optB88-vdW": 1.46, "BEEF-vdW": 1.46}, "one_density_is_within_0.05_eV_of_the_lowest_in_every_method": true, "energy_of_each_added_molecule_eV": {"from 1.46 to 2.91 per nm²": {"rev-vdW-DF2": -2.6, "r²SCAN+rVV10": -3.0, "optB88-vdW": -3.2, "BEEF-vdW": -2.6}}, "note": "An added molecule's energy is a small difference between two layers, which magnifies their errors several times."}, "structure_of_one_layer": {"molecules_per_nm²": 2.91, "cell_Å": [[2.884, 11.854, 0.0], [-5.797, 0.0, 0.0], [0.0, 0.0, 42.0]], "atoms_Å": ["Ga -2.88 7.38 1.37 held", "Ga -0.05 4.48 1.37 held", "Ga 1.46 10.06 1.40 held", "Ga -4.38 1.80 1.40 held", "O -1.26 7.88 1.00 held", "O -1.66 3.98 1.00 held", "O 1.37 8.22 1.04 held", "O -4.30 3.64 1.04 held", "O -4.34 0.07 1.01 held", "O 1.42 11.79 1.01 held", "Ga -1.46 0.98 2.49 held", "Ga -1.47 10.88 2.49 held", "Ga -2.79 4.06 2.47 held", "Ga -0.13 7.80 2.47 held", "O 0.07 2.01 2.72 held", "O -2.99 9.85 2.72 held", "O -2.98 2.07 2.68 held", "O 0.05 9.79 2.68 held", "O 0.10 5.85 2.57 held", "O -3.03 6.01 2.57 held", "Ga -2.94 6.94 4.19", "Ga 0.00 4.91 4.22", "Ga 1.54 9.98 4.27", "Ga -4.48 1.90 4.28", "O -1.32 7.79 4.07", "O -1.63 4.06 4.11", "O 1.30 7.98 4.12", "O -4.23 3.87 4.18", "O -4.31 -0.01 4.15", "O -1.50 0.04 4.15", "Ga -1.47 1.02 5.72", "Ga -1.45 10.83 5.70", "Ga -2.78 4.04 5.66", "Ga -0.13 7.83 5.57", "O 0.13 1.94 5.81", "O -3.05 9.92 5.76", "O -3.04 2.08 5.75", "O 0.11 9.80 5.69", "O 0.03 5.91 5.76", "O -3.02 5.93 5.72", "Ga -2.95 6.95 7.28", "Ga -0.02 5.00 7.41", "Ga 1.63 9.94 7.37", "Ga -4.46 1.88 7.36", "O -1.39 7.87 7.10", "O -1.62 4.09 7.25", "O 1.31 7.98 7.13", "O -4.31 3.89 7.38", "O -1.41 11.80 7.32", "O -1.53 -0.01 7.29", "Ga -1.65 1.01 8.82", "Ga -1.48 10.64 8.80", "Ga -2.81 4.01 8.74", "Ga -0.11 7.82 8.46", "O 0.02 1.80 8.86", "O -3.03 9.76 8.84", "O -3.08 2.11 8.71", "O 0.08 9.61 8.82", "O 0.13 6.09 8.93", "O -3.07 5.97 8.87", "O 4.49 3.81 10.14", "C 3.64 3.89 11.11", "O 2.41 4.04 10.82", "C 4.13 3.82 12.53", "C 5.22 2.74 12.69", "C 5.62 2.63 14.15", "F 4.49 2.57 14.94", "F 6.34 3.74 14.54", "C 6.47 1.38 14.50", "F 5.73 0.25 14.22", "F 7.57 1.36 13.67", "C 6.97 1.31 15.99", "F 7.98 2.21 16.13", "F 5.95 1.67 16.82", "C 7.47 -0.10 16.45", "F 6.39 -0.92 16.61", "F 8.28 -0.62 15.48", "C 8.28 -0.05 17.80", "F 9.47 0.57 17.56", "F 7.56 0.68 18.70", "C 8.60 -1.45 18.44", "F 7.43 -2.07 18.78", "F 9.25 -2.21 17.51", "C 9.49 -1.38 19.73", "F 10.69 -0.81 19.43", "F 8.86 -0.60 20.66", "C 9.79 -2.76 20.40", "F 8.66 -3.37 20.80", "F 10.57 -2.54 21.49", "F 10.46 -3.57 19.55", "H 3.27 3.64 13.19", "H 4.54 4.81 12.78", "H 6.12 3.00 12.10", "H 4.85 1.76 12.35", "O 1.17 11.97 10.50", "C 0.16 11.36 11.00", "O -1.03 11.43 10.53", "C 0.46 10.49 12.20", "C 1.70 9.64 11.88", "C 1.80 8.32 12.63", "F 2.61 7.46 11.91", "F 0.56 7.71 12.74", "C 2.41 8.44 14.05", "F 3.72 8.82 13.89", "F 1.77 9.45 14.71", "C 2.34 7.14 14.95", "F 1.24 7.24 15.75", "F 2.20 6.04 14.15", "C 3.60 6.93 15.85", "F 4.62 6.54 15.03", "F 3.91 8.12 16.44", "C 3.43 5.85 16.98", "F 2.50 6.31 17.87", "F 2.96 4.71 16.41", "C 4.75 5.52 17.76", "F 5.63 4.94 16.90", "F 5.29 6.70 18.22", "C 4.57 4.57 18.99", "F 3.73 5.14 19.90", "F 4.02 3.39 18.55", "C 5.89 4.22 19.75", "F 6.80 3.64 18.94", "F 5.59 3.36 20.75", "F 6.43 5.34 20.29", "H -0.43 9.87 12.41", "H 0.63 11.14 13.08", "H 2.63 10.21 12.05", "H 1.72 9.38 10.81", "H -4.04 6.05 9.16", "H 0.04 2.56 9.49"]}, "run_times": ["rev-vdW-DF2 relaxation of a molecule in VASP, with the learned potential PET-MAD-S choosing the steps, 2 runs (35 atoms): 858 to 1,319 s each on 32 vCPUs (AMD EPYC).", "single points of a molecule in VASP, in rev-vdW-DF2, optB88-vdW, BEEF-vdW (35 atoms): 770 s on 32 vCPUs (Intel Xeon).", "single points of a molecule in VASP, in r²SCAN+rVV10 (35 atoms): 726 s on 32 vCPUs (AMD EPYC).", "search over packings with the learned potential PET-MAD-S and D3, 6 runs (82 to 130 atoms): 801 to 1,658 s each on 32 vCPUs (AMD EPYC).", "rev-vdW-DF2 relaxation in VASP, with the learned potential PET-MAD-S choosing the steps, 9 runs (60 to 130 atoms): 527 to 2,642 s each on 32 vCPUs (AMD EPYC, Intel Xeon).", "single points in VASP, in rev-vdW-DF2, optB88-vdW, BEEF-vdW, 3 runs (60 to 130 atoms): 964 to 2,785 s each on 32 vCPUs (AMD EPYC, Intel Xeon).", "single points in VASP, in r²SCAN+rVV10, 3 runs (60 to 130 atoms): 3,915 to 4,889 s each on 32 vCPUs (Intel Xeon).", "single points in VASP, in rev-vdW-DF2, with spin, 2 runs (95 to 130 atoms): 802 to 1,555 s each on 32 vCPUs (AMD EPYC).", "search over packings with the learned potential PET-MAD-S and D3, 6 runs (71 to 95 atoms): 379 to 718 s each on 16 vCPUs (AMD EPYC, Intel Xeon)."]}